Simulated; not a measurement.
{"property": "cleavage with guests", "host": "Co", "host_structure": "hcp", "plane": "(0 0 0 1)", "guest": "Se on Co sites", "coverage": "4.78 per nm², which is 1 in 4 of the plane's own cells", "series": ["The cleavage of hcp Co on (0 0 0 1), with guests on Co sites, 1 in 4 cells", "The cleavage of hcp Co on (0 0 0 1), with Se on Co sites"], "definition": "The guests lie in an ordered sheet at the cut. The work of separation is the energy to part the crystal at a cut, per unit area, and so is the sum of the two new faces' energies. The rigid one moves the two sides apart with no atom relaxed, and the traction is its slope with the opening. The relaxed work's change for each guest is the guest's energy on the new face less that in the crystal, which is the segregation energy in Rice and Wang's theory of embrittlement. A negative one weakens the crystal. The number of guests is fixed, as in a fast fracture, and every cell is neutral. The relaxed work takes them from their lowest form in the crystal to their lowest on a face, and the rigid one parts the crystal as it has relaxed around them. The rigid values are those of one cut. The cut one layer further along, or one that leaves the guests on the other half, can be weaker. Other defects of the same atoms in the crystal, such as an interstitial guest beside a vacancy, weren't searched, and may be lower. The z axis is the plane's normal, so a slab's upper face is (0 0 0 1).", "method": "PBEsol in VASP 6.6.1 (a patched build), on 32 sites that are 15.9 Å thick, in a cell of 4.91 × 4.91 Å at 60°, with about 12.5 Å of vacuum once they're apart. The learned potential PET-OMat ranked the plane's cuts, of which PBEsol's lowest was taken, and searched the clean faces for a reconstruction in this cell. It then relaxed the guest from the faces' outermost Co sites, and from each sort of Co site in the crystal, in 22 relaxations. PBEsol relaxed the lowest forms, and every value and structure here is DFT's. In the crystal the plane's lattice and the cell's lean were held, and its height relaxed on the coarser mesh, so the traction at no opening isn't quite zero. The guest was given no moment of its own in its relaxations. Proposed forms in which a layer peels off, or a whole dense plane of a clean face slides onto other sites, were left out, since in a metastable crystal they begin another phase. The slab's middle, with 8 of its atoms, was held as in the crystal. The rest was relaxed on 36 k-points, and the energy is on 81 k-points, with Methfessel–Paxton smearing of 0.16 eV and, where its faces differ, a dipole correction. A relaxation had that only if the slab has a gap and its two vacuum levels differ by over 1 eV. The closed cell has the same points in the plane, and its cut was opened by lengthening its third vector, with fewer points along that as it opens, which can move the curve's tail by up to 3% of the work. All values are from plane waves to 600 eV and the PAW datasets Co_sv_GW and Se_GW. Stresses were corrected for the basis's Pulay stress. The runs had collinear spin, from a ferromagnetic start. r²SCAN, RPBE and r²SCAN+rVV10 repeated the key energies, and the traction at PBEsol's peak, as single points on its structures, strained to their own lattices, but for r²SCAN+rVV10, which is on r²SCAN's. The other functionals had the starting moments of PBEsol's magnetic states, and tried no others. Bader's charges are from critic2. Neighbours are listed out to 2.98 Å, or to 1.22 times the nearest one's distance if that is more, and gaps are those on the k-mesh. There is no spin–orbit coupling, zero-point motion or temperature.", "known_errors": "On the cases calculated so far, the main method missed its check against published measurements, most of them taken from abstracts or at second hand: against solutes' measured enthalpies of segregation to elements' surfaces, the sign was right in 63 of 69. The size was off by 85% (0.33 eV) at the median of 30, and typically 1.7 times the measured one, and the order was right in 87% of the pairs whose measurements differ by over 30%. In a few tests, a finer k-mesh, a thicker slab or single points in a second code, our DFT code, moved a guest's change in the relaxed work by about 0.01 eV, or under 1% of its cell's work. A harder search of 9 random cases moved none by over 0.01 eV. Those forms are included, but a face, or a guest on a site, may have a lower one too. The changes in the rigid work and the traction depend far more on the guest's form, and on how it lies to the cut: with N in AlN, two equally low forms give the first as 0.0 and −1.0 eV. r²SCAN overstates ferromagnetic metals' moments, so PBEsol is the main method here.", "change_in_the_relaxed_work_eV_per_guest": {"PBEsol": -1.95, "r2SCAN": -2.29, "RPBE": -2.08, "r2SCAN+rVV10": -2.27}, "agreement_on_that_change": "The methods agree on the sign. They span 0.34 eV, or 16% of their mean size.", "change_in_the_relaxed_work_percent": {"PBEsol": -29.5, "r2SCAN": -39.6, "RPBE": -40.1, "r2SCAN+rVV10": -33.9}, "change_in_the_rigid_work_eV_per_guest": {"PBEsol": -1.78, "r2SCAN": -2.09, "RPBE": -1.79, "r2SCAN+rVV10": -2.1}, "change_in_the_peak_traction_percent": {"PBEsol": -25.0, "r2SCAN": -38.4, "RPBE": -30.6, "r2SCAN+rVV10": -36.5}, "agreement_on_the_traction's_change": "The methods agree on the sign. They span 13.4 percentage points, or 41% of their mean size.", "relaxed_work_of_separation_J_per_m2": {"with_guests": {"PBEsol": 3.57, "r2SCAN": 2.65, "RPBE": 2.28, "r2SCAN+rVV10": 3.35}, "clean": {"PBEsol": 5.07, "r2SCAN": 4.38, "RPBE": 3.8, "r2SCAN+rVV10": 5.07}}, "peak_traction_GPa": {"with_guests": {"PBEsol": 27.2, "r2SCAN": 21.4, "RPBE": 20.1, "r2SCAN+rVV10": 23.4}, "clean": {"PBEsol": 36.3, "r2SCAN": 34.7, "RPBE": 28.9, "r2SCAN+rVV10": 36.9}}, "cut": {"bonds_broken_in_the_cell": "12 Co–Co of 2.44 Å", "outermost_atoms": "4 Co on both faces", "gap_between_its_atomic_planes_ang": 1.98}, "perfect_crystal_PBEsol": {"space_group": "P6_3/mmc (194)", "conventional_cell_to_which_the_indices_refer": {"a_ang": 2.457, "c_ang": 3.969, "gamma": 120.0}, "atoms": [{"element": "Co", "neighbours_ang": "6 Co at 2.439, 6 Co at 2.457", "bader_charge_e": 0.0, "moment_muB": 1.64}]}, "guest_in_the_crystal_PBEsol": {"distance_from_the_cut's_middle_ang": 1.03, "neighbours_ang": "6 Co at 2.457, 6 Co at 2.511", "bader_charge_e": -0.36, "moment_muB": 0.01, "expansion_along_the_normal_ang": 0.1, "starts_on_the_coarser_mesh": [{"start": "one of the search's", "ended": "as the one given"}], "structure": {"cell_ang": [[4.915, 0.0, 0.0], [2.457, 4.256, 0.0], [0.0, 0.0, 15.978]], "atoms_ang": ["Co -1.229 -0.723 1.064", "Co -1.229 0.709 3.019", "Co -1.229 -0.710 5.009", "Co -1.229 0.709 6.990", "Co -1.229 -0.710 8.971", "Co -1.229 0.709 10.961", "Co -1.229 -0.723 12.917", "Co 0.012 1.426 1.064", "Co 0.001 2.837 3.019", "Co 0.001 1.419 5.009", "Co 0.000 2.837 6.990", "Co 0.001 1.419 8.971", "Co 0.001 2.837 10.962", "Co 0.012 1.426 12.917", "Co -0.006 2.841 14.979", "Co 1.229 -0.709 1.016", "Co 1.229 0.710 3.019", "Co 1.229 -0.709 5.004", "Co 1.229 0.710 6.990", "Co 1.229 -0.709 8.976", "Co 1.229 0.710 10.962", "Co 1.229 -0.709 12.965", "Co 1.229 0.702 14.979", "Co 2.445 1.426 1.064", "Co 2.456 2.837 3.019", "Co 2.456 1.419 5.009", "Co 2.457 2.837 6.990", "Co 2.456 1.419 8.971", "Co 2.456 2.837 10.962", "Co 2.445 1.426 12.917", "Co 2.463 2.841 14.979", "Se -1.229 0.709 14.979"]}}, "guest_on_a_face_PBEsol": {"face": "upper", "height_over_the_host's_outermost_atom_ang": 0.9, "neighbours_ang": "3 Co at 2.345, 3 Co at 2.891", "bader_charge_e": -0.39, "moment_muB": 0.0, "work_function_eV": {"upper_face": 4.78, "lower_face": 5.14}, "moment_muB_per_cell": 49.5, "starts_on_the_coarser_mesh": [{"start": "one of the search's", "ended": "as the one given"}], "structure": {"cell_ang": [[4.915, 0.0, 0.0], [2.457, 4.256, 0.0], [0.0, 0.0, 26.4]], "atoms_ang": ["Co -1.229 -0.709 6.290", "Co -1.228 0.709 8.222", "Co -1.228 -0.708 10.234", "Co -1.228 0.709 12.203", "Co -1.228 -0.710 14.188", "Co -1.228 0.709 16.146", "Co -1.283 -0.690 18.153", "Co 0.001 1.418 6.290", "Co 0.001 2.837 8.220", "Co 0.000 1.418 10.234", "Co 0.001 2.837 12.203", "Co 0.001 1.419 14.188", "Co 0.001 2.823 16.175", "Co 0.011 1.361 18.153", "Co -0.143 2.585 20.089", "Co 1.229 -0.710 6.291", "Co 1.230 0.709 8.220", "Co 1.229 -0.710 10.233", "Co 1.229 0.709 12.203", "Co 1.229 -0.710 14.188", "Co 1.241 0.716 16.175", "Co 1.229 -0.710 18.153", "Co 1.520 0.711 20.089", "Co 2.459 1.419 6.290", "Co 2.458 2.837 8.220", "Co 2.459 1.418 10.234", "Co 2.458 2.837 12.203", "Co 2.458 1.419 14.188", "Co 2.446 2.844 16.175", "Co 2.503 1.456 18.153", "Co 2.311 3.088 20.089", "Se -1.228 0.709 20.986"]}}, "clean_slab_PBEsol": {"work_function_eV": 5.13, "moment_muB_per_cell": 51.3, "largest_move_from_the_crystal's_sites_ang": 0.04}, "rigid_opening_with_guests_PBEsol": {"columns": ["opening_ang", "energy_J_per_m2", "traction_GPa", "largest_moment_muB"], "rows": ["0 | 0.0 | 0.26 | 1.65", "0.25 | 0.336 | 22.2 | 1.67", "0.45 | 0.842 | 26.8 | 1.7", "0.51 | 1.005 | 27.2 | 1.71", "0.65 | 1.381 | 26.2 | 1.72", "0.9 | 1.991 | 22.0 | 1.74", "1.4 | 2.864 | 12.9 | 1.76", "2.2 | 3.512 | 4.34 | 1.77", "apart | 3.78 | – | 1.77"]}, "rigid_opening_clean_PBEsol": {"columns": ["opening_ang", "energy_J_per_m2", "traction_GPa", "largest_moment_muB"], "rows": ["0 | 0.0 | -0.28 | 1.64", "0.25 | 0.416 | 28.7 | 1.7", "0.45 | 1.076 | 35.7 | 1.74", "0.54 | 1.403 | 36.3 | 1.75", "0.65 | 1.801 | 35.6 | 1.76", "0.9 | 2.638 | 30.7 | 1.77", "1.4 | 3.866 | 18.5 | 1.77", "2.2 | 4.782 | 6.15 | 1.76", "apart | 5.146 | – | 1.75"]}, "run_times": ["PBEsol relaxation of the crystal, in VASP (2 atoms): 621 s on 16 vCPUs (AMD EPYC).", "a search of cuts and their faces on the learned potential PET-OMat (8 atoms): 59 s on 16 vCPUs (Intel Xeon).", "PBEsol relaxation of a slab, in VASP (8 atoms): 302 s on 16 vCPUs (AMD EPYC).", "PBEsol relaxation of a slab, from a shake, in VASP (8 atoms): 1,439 s on 16 vCPUs (AMD EPYC).", "a search of faces in a wider cell on the learned potential PET-OMat (32 atoms): 174 s on 16 vCPUs (AMD EPYC).", "PBEsol relaxation of a slab, in VASP, 2 runs (32 atoms): 1,550 to 5,759 s each on 32 vCPUs (AMD EPYC).", "PBEsol relaxation of a slab, from a shake, in VASP (32 atoms): 11,668 s on 32 vCPUs (AMD EPYC).", "a search of a guest's sites on the learned potential PET-OMat (32 atoms): 68 s on 16 vCPUs (Intel Xeon).", "PBEsol single point of the closed cell, in VASP, 3 runs (32 atoms): 987 to 1,605 s each on 32 vCPUs (AMD EPYC, Intel Xeon).", "PBEsol single point of a slab, in VASP, 4 runs (32 atoms): 1,635 to 3,845 s each on 32 vCPUs (AMD EPYC, Intel Xeon).", "PBEsol single point of a partly opened cut, in VASP, 14 runs (32 atoms): 1,065 to 2,284 s each on 32 vCPUs (AMD EPYC, Intel Xeon).", "r²SCAN relaxation of the crystal, in VASP (2 atoms): 538 s on 16 vCPUs (AMD EPYC).", "r²SCAN single point of the closed cell, in VASP, 2 runs (32 atoms): 1,432 to 3,762 s each on 32 vCPUs (AMD EPYC).", "r²SCAN single point of a slab, in VASP, 4 runs (32 atoms): 1,884 to 5,048 s each on 32 vCPUs (AMD EPYC, Intel Xeon).", "r²SCAN single point of a partly opened cut, in VASP, 2 runs (32 atoms): 2,726 to 2,935 s each on 32 vCPUs (AMD EPYC, Intel Xeon).", "RPBE relaxation of the crystal, in VASP (2 atoms): 219 s on 16 vCPUs (AMD EPYC).", "RPBE single point of the closed cell, in VASP, 2 runs (32 atoms): 1,320 to 1,638 s each on 32 vCPUs (AMD EPYC, Intel Xeon).", "RPBE single point of a slab, in VASP, 4 runs (32 atoms): 1,266 to 3,717 s each on 32 vCPUs (AMD EPYC, Intel Xeon).", "RPBE single point of a partly opened cut, in VASP, 2 runs (32 atoms): 1,412 to 2,274 s each on 32 vCPUs (AMD EPYC, Intel Xeon).", "r²SCAN+rVV10 single point of the closed cell, in VASP, 2 runs (32 atoms): 2,152 to 3,777 s each on 32 vCPUs (AMD EPYC, Intel Xeon).", "r²SCAN+rVV10 single point of a slab, in VASP, 4 runs (32 atoms): 2,270 to 5,868 s each on 32 vCPUs (AMD EPYC, Intel Xeon).", "r²SCAN+rVV10 single point of a partly opened cut, in VASP, 2 runs (32 atoms): 3,358 to 4,083 s each on 32 vCPUs (AMD EPYC).", "PBEsol relaxation of the crystal with its guest, in VASP (32 atoms): 1,976 s on 32 vCPUs (AMD EPYC)."]}